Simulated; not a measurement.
{"material": "amorphous As₁₈Si₅Se₆₃.₉Te₁₃.₁", "family": "chalcogenide glasses", "design": {"Ge": 0, "As": 18, "Sb": 0, "Si": 5, "Ga": 0, "chalcogens": {"Se": 83, "Te": 17}}, "nominal_atomic_percent": {"As": 18, "Si": 5, "Se": 63.91, "Te": 13.09}, "method": "One small cell of this glass, which a learned potential quenched from the melt. r²SCAN-D3 in the DFT code relaxed the atoms without spin, in a cell whose volume the potential had set, and HSE06 was run on the result. A gap lies between a cell's highest filled and lowest empty levels at Γ. The gap without tail states leaves about four orbitals per hundred atoms out of each band. The formation energy is from the elements' crystals, with no correction. The quench is many orders of magnitude faster than any real melt's, and the glass has no hydrogen or pores, so a deposited film may be denser or lighter. This composition may crystallise or unmix when it is really melted. In tests r²SCAN-D3 lowered the potential's resting cells by 20 to 75 meV/atom, so the potential's structures are approximate.", "check_against_measurements": "None of these values has been checked against measurements.", "atoms_in_the_cell": {"As": 14, "Se": 51, "Si": 4, "Te": 11}, "shows_crystalline_order": false, "formation_energy_ev_per_atom": -0.025, "r2scan_gap_ev": 0.23, "r2scan_gap_without_tail_states_ev": 1.358, "hse06_gap_ev": 0.348, "hse06_gap_without_tail_states_ev": 1.846, "relaxation": {"converged": true, "steps": 27, "energy_change_ev": -2.933, "largest_force_left_ev_per_angstrom": 0.057}, "structure_from_the_learned_potential": {"cubic_cell_side_angstrom": 13.641, "positions_angstrom": {"As": [[8.462, 1.863, 2.625], [5.873, 11.091, 11.698], [2.873, 8.819, 11.915], [1.0, 0.504, 6.771], [7.803, 2.096, 9.82], [1.253, 10.847, 3.417], [2.587, 3.235, 12.725], [10.971, 4.253, 3.689], [12.016, 7.257, 9.876], [10.849, 0.714, 0.13], [9.877, 9.7, 4.251], [4.369, 3.155, 5.873], [11.548, 10.479, 9.219], [8.05, 5.885, 0.956]], "Se": [[13.023, 0.018, 8.517], [0.062, 5.803, 5.788], [11.809, 2.511, 5.178], [7.09, 3.346, 11.794], [7.207, 7.899, 2.034], [2.368, 13.261, 1.529], [12.885, 11.12, 0.46], [9.196, 12.252, 11.045], [1.829, 8.615, 9.714], [0.474, 0.255, 12.09], [3.039, 0.838, 9.887], [6.206, 2.265, 1.758], [12.02, 8.552, 7.819], [5.851, 5.578, 13.607], [10.278, 9.138, 1.929], [6.375, 1.834, 6.241], [8.613, 3.899, 3.938], [2.404, 11.196, 12.091], [0.113, 11.509, 9.084], [12.545, 0.869, 1.868], [5.179, 8.846, 11.204], [2.534, 9.509, 1.842], [11.346, 11.649, 4.096], [1.549, 3.197, 3.632], [1.097, 2.819, 7.432], [2.52, 5.343, 0.282], [4.348, 2.754, 9.443], [0.728, 6.568, 10.042], [7.666, 10.642, 3.859], [5.81, 13.54, 5.034], [9.108, 6.925, 12.69], [0.653, 9.055, 4.941], [11.953, 9.235, 11.253], [5.331, 4.611, 4.179], [8.146, 10.303, 11.831], [9.4, 12.678, 1.108], [3.089, 13.391, 7.824], [8.009, 3.977, 8.298], [3.257, 4.409, 10.704], [7.636, 12.153, 5.666], [8.354, 6.721, 5.493], [3.136, 11.583, 4.784], [12.86, 7.174, 13.638], [5.954, 12.113, 9.215], [8.332, 8.321, 7.195], [8.222, 12.427, 8.879], [5.474, 11.44, 0.701], [2.94, 6.147, 6.783], [5.02, 7.364, 1.298], [9.73, 2.753, 0.8], [3.215, 1.643, 4.392]], "Si": [[0.252, 13.187, 0.625], [11.06, 11.282, 1.863], [0.18, 3.546, 5.483], [3.227, 11.315, 0.588]], "Te": [[5.83, 8.924, 7.241], [5.031, 6.491, 8.221], [6.28, 1.287, 13.063], [2.475, 9.872, 6.54], [0.369, 5.528, 1.62], [10.516, 4.229, 8.697], [11.048, 6.216, 5.458], [11.215, 5.469, 12.672], [10.391, 2.078, 10.407], [3.78, 6.603, 4.374], [0.013, 2.788, 12.165]]}}, "structure_relaxed_by_dft": {"cubic_cell_side_angstrom": 13.641, "positions_angstrom": {"As": [[8.634, 1.74, 2.665], [5.55, 10.734, 11.544], [2.431, 8.667, 11.977], [0.826, 0.357, 6.591], [8.363, 2.648, 9.996], [1.545, 10.754, 3.405], [2.75, 3.22, 12.823], [10.717, 4.429, 3.686], [11.686, 7.319, 9.642], [10.963, 0.632, 0.187], [9.84, 10.066, 4.513], [4.18, 3.012, 6.035], [11.473, 10.638, 9.109], [8.271, 5.864, 0.945]], "Se": [[13.127, 0.181, 8.588], [13.531, 5.685, 5.127], [11.637, 2.518, 4.814], [6.987, 3.649, 11.853], [7.348, 7.849, 2.019], [2.447, 13.192, 1.465], [12.964, 11.046, 0.564], [8.804, 12.216, 11.271], [1.643, 8.44, 9.69], [0.369, 0.396, 12.12], [3.014, 0.211, 9.744], [6.329, 1.895, 1.771], [12.008, 8.802, 7.651], [6.041, 5.259, 0.264], [10.408, 9.185, 2.319], [6.328, 1.879, 6.41], [8.43, 3.808, 3.944], [2.303, 11.093, 12.034], [13.603, 11.709, 9.481], [12.652, 0.731, 1.985], [4.857, 8.434, 11.725], [2.789, 9.498, 1.771], [11.378, 11.958, 4.151], [1.648, 2.954, 3.443], [0.845, 2.724, 7.137], [2.688, 5.532, 13.583], [4.486, 2.035, 9.902], [0.374, 6.497, 9.885], [7.641, 10.843, 3.901], [6.658, 0.168, 4.872], [9.137, 6.979, 12.617], [1.133, 8.804, 4.83], [11.602, 9.296, 11.08], [5.172, 4.554, 4.477], [7.874, 10.059, 11.455], [9.458, 12.564, 1.019], [3.04, 13.345, 7.462], [8.555, 4.547, 8.531], [3.098, 3.831, 10.504], [7.01, 11.68, 6.112], [8.102, 6.913, 5.436], [3.43, 11.453, 4.784], [12.906, 7.358, 0.172], [6.326, 12.834, 8.648], [7.974, 8.495, 7.175], [8.604, 12.67, 8.969], [5.543, 11.495, 0.275], [2.728, 6.179, 6.966], [5.176, 6.962, 1.846], [9.798, 2.628, 0.741], [3.17, 1.468, 4.432]], "Si": [[0.295, 13.13, 0.611], [11.155, 11.328, 1.983], [0.076, 3.448, 5.112], [3.294, 11.304, 0.458]], "Te": [[5.469, 8.873, 7.269], [4.869, 6.384, 8.311], [6.41, 1.341, 12.995], [1.892, 10.566, 6.655], [0.72, 5.845, 1.565], [11.111, 4.301, 8.194], [10.777, 6.232, 5.691], [11.352, 5.783, 12.426], [10.887, 2.548, 10.553], [3.596, 6.601, 4.53], [0.161, 2.852, 12.765]]}}, "run_times": ["a learned potential's quench at 0.5 K/ps in LAMMPS, 4 melts to a run, 4 runs (399 to 401 atoms): 4,193 to 4,306 s each on 4 vCPUs (Intel Xeon).", "a learned potential's quench of 6 small cells in LAMMPS (78 atoms): 222 s on 4 vCPUs (AMD EPYC).", "r²SCAN-D3 relaxation, 6 runs (77 to 80 atoms): 267 to 848 s each on 16 vCPUs (AMD EPYC, Intel Xeon).", "r²SCAN-D3 single point, 6 runs (77 to 80 atoms): 11 to 21 s each on 16 vCPUs (AMD EPYC, Intel Xeon).", "HSE06 single point, 6 runs (77 to 80 atoms): 30 to 79 s each on 16 vCPUs (AMD EPYC, Intel Xeon)."]}